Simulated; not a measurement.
{"material": "Fm-3m ZrN(100) on P6₃/mmc InGaO₃(10-12)", "family": "metals on semiconductors and insulators", "design": {"substrate": "InGaO3", "film": "ZrN", "fit": 1}, "method": "One abrupt interface between two stoichiometric slabs in vacuum, at 0 K, with the film strained to the substrate. Indices are on the axes of each space group's standard setting. Each crystal was relaxed beforehand in r²SCAN+rVV10 in VASP. The learned potential PET-MAD ranked its faces and endings, and with D3 chose the arrangement, and but for magnetic metals and some other magnets set the film's thinning and inner displacements and each slab's far face, which DFT holds as they are. r²SCAN+rVV10 in our DFT code (PAW, 480 eV, dipole correction) relaxed up to 6 Å on each side of the interface, and the same atoms of each slab alone, for up to three pairs of endings. The values are those of the pair with the highest work of separation less the cost of its two cuts, which is the potential's less what the bare slabs gain in DFT. Band edges are those of the unstrained bulk crystals in HSE06, plus any spin–orbit shift from r²SCAN in VASP, lined up by the atoms' potentials in each slab's middle, and followed to the interface along any field there.", "check_against_measurements": {"summary": "The barriers were compared with published measurements on 249 pairs, whatever face was measured and with a pair's two barriers related by its measured gap, and were 0.45 eV off for electrons and 0.53 for holes (root mean square), with the largest misses on wide gaps. Their differences between two substrates under one metal beat predicting none, though for electrons only narrowly without the gaps of over 5 eV, but those between two metals on one substrate didn't: they were 0.44 eV off against 0.38, though 70% of those measured at 0.2 eV or more had the right sign. The works were compared with those of 62 pairs, mostly from liquid drops on ceramics or glass and then raised by 28% (the median by which the solid metals' calculated surface energies exceed their liquids' measured surface tensions), and were 0.76 J/m² too high on average, most of all on nitrides, SiC and diamond, and their differences were worse than predicting none (1.04 against 0.54 J/m²). The dipole is unchecked. Where two metals' barriers were calculated to differ by 0.65 eV or more, the measured difference was typically a third of that, so a ranking of metals is the calculation's, and may not hold in real contacts. The 25 electron barriers that were calculated at 0.6 eV or less, with 1.5 eV or more for holes, were 0.5 eV too low on average. About a fifth of the library was added after this comparison: most of its magnets, ordered alloys and semimetals, every crystal of over 24 atoms, and those with Pr, Nd or a noble gas. Eleven electron barriers with those metals, seven of them Cr's, were then 0.77 eV off, or 0.43 without Cr on BN, which was 2.2 eV too low. Three more were stopped unfinished.", "properties": {"electron barrier": {"bar": "missed, with an error in a change of substrate of 0.63 eV, against a bar of 0.40 and 1.31 for predicting no change", "least_change_taken_as_resolved": "0.65 eV"}, "hole barrier": {"bar": "missed, with an error in a change of substrate of 0.80 eV, against a bar of 0.40 and 1.71 for predicting no change", "least_change_taken_as_resolved": "0.8 eV"}}, "failed": {"a barrier's change between two metals on one substrate": "an error of 0.44 eV, against a bar of 0.40 and 0.38 for predicting no change", "work of separation": "an error in a change of 1.04 J/m², against a bar of 0.45 and 0.54 for predicting no change"}}, "known_limit": "Against measurements of liquid metals on crystals with a gap, this method's works of separation did worse than predicting no change. They are those of ideal, clean faces, and can be many times the measured ones, above all on diamond, SiC and nitrides.", "warnings": ["Nothing tests how far the two crystals would react in time, or whether this interface could be grown. Other faces, endings or oxygen contents can give very different values."], "caution": "Some of these results are doubtful; see the notes after them.", "substrate": {"formula": "InGaO3", "space_group": "P6_3/mmc", "lattice_lengths_A": [3.322, 3.322, 12.027], "face": "(10-12)", "cells_in_the_ending": 1, "outer_planes_before_relaxing": "O₂, GaO at 0.9 Å, In₂ at 1.3 Å, GaO at 1.7 Å (the cut goes through a plane of O₄, and leaves it partly filled, with O₂)", "on_the_relaxed_bare_face": "each element's outermost atom lies at a depth of 0.0 Å for O, 0.9 Å for Ga and 1.0 Å for In", "hse06_gap_eV": 3.3, "r2scan_rvv10_gap_without_spin_orbit_coupling_eV": 2.19, "spin_orbit_coupling_included": true, "bare_ionisation_energy_eV": 9.22, "bare_electron_affinity_eV": 5.92}, "film": {"formula": "ZrN", "space_group": "Fm-3m", "lattice_lengths_A": [4.58, 4.58, 4.58], "face": "(100)", "cells_in_the_ending": 1, "outer_planes_before_relaxing": "ZrN, ZrN at 2.3 Å", "on_the_relaxed_bare_face": "each element's outermost atom lies at a depth of 0.0 Å for N and 0.2 Å for Zr", "note": "The lattice lengths are the unstrained crystal's, and the bare levels the strained film's.", "bare_work_function_eV": 2.25}, "fit": "4 cells of ZrN(100) on 1 of InGaO₃(10-12), with [011] along [1-210], in 44.3 Å² and 118 atoms; the film is strained by +2.9% and +2.6% in the plane and −0.7% along its normal", "values": {"electron_barrier_eV": -0.68, "hole_barrier_eV": 3.98, "work_of_separation_J_per_m2": 2.74, "shortest_distance_across_A": 2.04, "interface_dipole_eV": -2.99}, "standard_errors": {"electron_barrier_eV": 0.68, "hole_barrier_eV": 0.68, "interface_dipole_eV": 0.68}, "definitions": {"electron_barrier_eV": "The substrate's conduction edge less the Fermi level.", "hole_barrier_eV": "The Fermi level less the substrate's valence edge.", "work_of_separation_J_per_m2": "The energy to part the interface into two relaxed slabs, with the film still strained.", "shortest_distance_across_A": "The shortest distance between an atom of the substrate and one of the film.", "interface_dipole_eV": "How far joining raises the film's levels against the substrate's, from where a common vacuum level puts them.", "standard_errors": "Rough allowances for tied endings, a field in a slab, charge in r²SCAN's bands or a semimetal's gap on the k-mesh. They aren't statistical, and leave out the method's own error."}, "search": ["the learned potential PET-MAD, with D3's dispersion, relaxed 32 placings, and has a work of separation of 2.77 J/m² for this one", "InGaO₃ ends, before relaxing and in one cell of its face, in O₂, GaO at 0.9 Å, In₂ at 1.3 Å, GaO at 1.7 Å (the cut goes through a plane of O₄, and leaves it partly filled, with O₂)", "ZrN ends, before relaxing and in one cell of its face, in ZrN, ZrN at 2.3 Å"], "other_endings": [], "bonding": "shortest distance across 2.04 Å (Zr–O, the film's atom first); contacts within 1.17 times their covalent radii and 0.7 Å of both atoms' shortest: Zr–O 9.0 per nm² at 2.04–2.27 Å, Zr–In 2.3 per nm² at 3.15 Å", "structure": {"cell_A": [[3.322, 0.0, 0.0], [0.0, 13.332, 0.0], [0.0, 0.0, 44.8]], "symbols": "O O Ga O In In O Ga O O O O Ga O In In O Ga O O O O Ga O In In O Ga O O O O Ga O In In O Ga O O O O Ga O In In O Ga O O O O Ga O In In O Ga O O O O Ga O In In O Ga O O Zr N Zr N Zr N Zr N Zr N Zr N Zr N Zr N Zr N Zr N Zr N Zr N Zr N Zr N Zr N Zr N Zr N Zr N Zr N Zr N Zr N Zr N Zr N Zr N", "substrate_atoms": 70, "positions_from_the_learned_potential_A": [[1.64, 6.36, 6.65], [1.66, 2.35, 6.94], [0.0, 2.12, 7.6], [3.32, 10.96, 7.42], [3.31, 5.93, 7.69], [1.66, 12.19, 8.07], [3.32, 0.28, 8.25], [0.0, 9.48, 8.54], [3.32, 7.76, 9.12], [0.0, 3.12, 9.24], [1.66, 10.02, 9.3], [1.67, 5.36, 9.21], [1.66, 3.62, 10.04], [1.66, 12.45, 10.22], [1.66, 7.05, 10.49], [0.0, 0.51, 10.52], [1.66, 1.82, 10.93], [1.66, 10.68, 11.08], [1.66, 8.87, 11.77], [1.66, 4.42, 11.81], [0.0, 11.05, 11.87], [3.32, 6.61, 11.81], [3.32, 4.83, 12.68], [0.0, 0.34, 12.7], [0.0, 8.37, 13.11], [1.66, 1.7, 13.11], [3.32, 3.06, 13.53], [0.0, 11.91, 13.55], [0.0, 10.14, 14.39], [0.0, 5.65, 14.41], [1.66, 12.32, 14.41], [1.66, 7.83, 14.43], [1.66, 6.07, 15.28], [1.66, 1.58, 15.3], [1.66, 9.61, 15.71], [0.0, 2.94, 15.71], [1.66, 4.3, 16.12], [1.66, 13.15, 16.14], [1.66, 11.38, 16.98], [1.66, 6.9, 17.01], [0.0, 0.23, 17.01], [3.32, 9.07, 17.03], [3.32, 7.31, 17.87], [0.0, 2.82, 17.89], [0.0, 10.85, 18.3], [1.66, 4.18, 18.3], [3.32, 5.55, 18.71], [0.0, 1.06, 18.74], [0.0, 12.62, 19.58], [3.32, 8.1, 19.65], [1.66, 1.49, 19.59], [1.66, 10.31, 19.7], [1.66, 8.55, 20.5], [1.66, 4.09, 20.58], [1.66, 12.13, 20.84], [0.0, 5.55, 20.86], [1.66, 6.84, 21.39], [1.66, 2.33, 21.29], [1.66, 0.54, 22.03], [1.67, 9.31, 22.35], [3.32, 2.52, 22.33], [0.0, 11.66, 22.26], [0.01, 9.99, 23.05], [3.32, 5.37, 23.05], [3.32, 0.24, 23.36], [1.66, 6.82, 23.64], [0.01, 10.07, 24.85], [3.32, 3.71, 23.77], [1.66, 3.37, 24.57], [1.66, 0.06, 24.64], [3.32, 5.06, 37.98], [1.66, 3.4, 38.15], [1.66, 6.73, 35.81], [3.32, 5.06, 35.85], [3.32, 5.06, 33.55], [1.66, 6.73, 33.55], [1.66, 6.73, 31.28], [3.32, 5.06, 31.28], [3.32, 5.05, 29.02], [1.66, 6.74, 28.95], [1.65, 6.71, 26.78], [3.32, 5.06, 26.73], [3.32, 1.73, 37.98], [1.66, 0.06, 38.15], [1.66, 3.4, 35.81], [3.32, 1.73, 35.85], [3.32, 1.73, 33.55], [1.66, 3.4, 33.55], [1.66, 3.4, 31.28], [3.32, 1.73, 31.28], [3.32, 1.74, 29.03], [1.66, 3.39, 28.98], [1.66, 3.41, 26.75], [3.32, 1.73, 26.79], [3.32, 11.73, 37.98], [1.66, 10.06, 38.15], [1.66, 0.06, 35.81], [3.32, 11.73, 35.85], [3.32, 11.73, 33.55], [1.66, 0.06, 33.55], [1.66, 0.06, 31.28], [3.32, 11.73, 31.28], [3.32, 11.69, 28.98], [1.66, 0.06, 28.97], [1.65, 0.09, 26.68], [3.32, 11.83, 26.84], [3.32, 8.4, 37.98], [1.66, 6.73, 38.15], [1.66, 10.06, 35.81], [3.32, 8.4, 35.85], [3.32, 8.4, 33.55], [1.66, 10.06, 33.55], [1.66, 10.06, 31.28], [3.32, 8.4, 31.28], [3.32, 8.44, 28.99], [1.66, 10.07, 28.84], [1.66, 10.01, 26.39], [3.32, 8.34, 26.82]], "relaxed_positions_A": [[1.64, 6.36, 6.65], [1.66, 2.35, 6.94], [0.0, 2.12, 7.6], [3.32, 10.96, 7.42], [3.31, 5.93, 7.69], [1.66, 12.19, 8.07], [3.32, 0.28, 8.25], [0.0, 9.48, 8.54], [3.32, 7.76, 9.12], [0.0, 3.12, 9.24], [1.66, 10.02, 9.3], [1.67, 5.36, 9.21], [1.66, 3.62, 10.04], [1.66, 12.45, 10.22], [1.66, 7.05, 10.49], [0.0, 0.51, 10.52], [1.66, 1.82, 10.93], [1.66, 10.68, 11.08], [1.66, 8.87, 11.77], [1.66, 4.42, 11.81], [0.0, 11.05, 11.87], [3.32, 6.61, 11.81], [3.32, 4.83, 12.68], [0.0, 0.34, 12.7], [0.0, 8.37, 13.11], [1.66, 1.7, 13.11], [3.32, 3.06, 13.53], [0.0, 11.91, 13.55], [0.0, 10.14, 14.39], [0.0, 5.65, 14.41], [1.66, 12.32, 14.41], [1.66, 7.83, 14.43], [1.66, 6.07, 15.28], [1.66, 1.58, 15.3], [1.66, 9.61, 15.71], [0.0, 2.94, 15.71], [1.66, 4.3, 16.12], [1.66, 13.15, 16.14], [1.66, 11.38, 16.98], [1.66, 6.9, 17.01], [0.0, 0.23, 17.01], [3.32, 9.07, 17.03], [3.32, 7.31, 17.87], [0.0, 2.82, 17.89], [0.0, 10.85, 18.3], [1.66, 4.18, 18.3], [3.32, 5.55, 18.71], [0.0, 1.06, 18.74], [-0.0, 12.62, 19.57], [3.32, 8.1, 19.64], [1.66, 1.5, 19.57], [1.66, 10.3, 19.69], [1.66, 8.55, 20.51], [1.66, 4.08, 20.56], [1.66, 12.11, 20.86], [-0.0, 5.53, 20.87], [1.66, 6.83, 21.39], [1.66, 2.32, 21.29], [1.66, 0.54, 22.03], [1.66, 9.29, 22.37], [3.32, 2.53, 22.31], [-0.0, 11.64, 22.26], [0.0, 9.98, 23.08], [3.32, 5.36, 23.04], [3.32, 0.21, 23.37], [1.66, 6.79, 23.64], [0.0, 10.08, 24.88], [3.32, 3.7, 23.77], [1.66, 3.38, 24.58], [1.66, 0.06, 24.65], [3.32, 5.08, 37.97], [1.66, 3.41, 38.14], [1.66, 6.74, 35.8], [3.32, 5.08, 35.84], [3.32, 5.08, 33.54], [1.66, 6.74, 33.54], [1.66, 6.74, 31.27], [3.32, 5.08, 31.27], [3.32, 5.06, 29.02], [1.66, 6.74, 28.96], [1.66, 6.74, 26.79], [3.32, 5.07, 26.75], [3.32, 1.74, 37.97], [1.66, 0.08, 38.14], [1.66, 3.41, 35.8], [3.32, 1.74, 35.84], [3.32, 1.74, 33.54], [1.66, 3.41, 33.54], [1.66, 3.41, 31.27], [3.32, 1.74, 31.27], [3.32, 1.75, 29.04], [1.66, 3.41, 28.96], [1.66, 3.41, 26.75], [3.32, 1.76, 26.81], [3.32, 11.74, 37.97], [1.66, 10.08, 38.14], [1.66, 0.08, 35.8], [3.32, 11.74, 35.84], [3.32, 11.74, 33.54], [1.66, 0.08, 33.54], [1.66, 0.08, 31.27], [3.32, 11.74, 31.27], [3.32, 11.71, 29.0], [1.66, 0.08, 28.97], [1.66, 0.09, 26.69], [3.32, 11.84, 26.84], [3.32, 8.41, 37.97], [1.66, 6.74, 38.14], [1.66, 10.08, 35.8], [3.32, 8.41, 35.84], [3.32, 8.41, 33.54], [1.66, 10.08, 33.54], [1.66, 10.08, 31.27], [3.32, 8.41, 31.27], [3.32, 8.46, 28.99], [1.66, 10.08, 28.81], [1.66, 10.07, 26.43], [3.32, 8.31, 26.83]], "largest_force_eV_per_A": 0.038}, "notes_on_the_results": {"warnings": ["Alone, the slab of InGaO₃ has states deep in its gap, as a face that isn't fully reconstructed does. Its bare levels, the dipole and the work may therefore be far from a real surface's, and so may the line-up where the crystals hardly bond.", "The Fermi level has reached r²SCAN's own conduction band, whose carriers hold it back, so the barriers are less sure. The edges are read just behind the relaxed atoms.", "A negative barrier's size isn't reliable, since the edges were corrected after the charge had settled, and the k-mesh misses the band's extremum. It means that there is little or no barrier, and that the other is about the gap.", "The joined cell has rearranged, moving an atom of O in InGaO₃ by 2.3 Å, and another search could end elsewhere.", "The crystals have begun to react or mix, and the values include that. These atoms have lost at least half of their shortest bonds to their own crystal, and are bonded to the other: 1 O of InGaO₃ (from In to Zr)."]}, "run_times": ["structure search with the learned potential PET-MAD and D3 (118 atoms): 350 s on 16 vCPUs (AMD EPYC).", "r²SCAN+rVV10 potentials and edges of a bulk crystal in our DFT code (10 atoms): 6 s on 16 vCPUs (AMD EPYC).", "HSE06 band edges of a bulk crystal in our DFT code (10 atoms): 8 s on 16 vCPUs (AMD EPYC).", "r²SCAN+rVV10 relaxation of a slab in our DFT code, 3 runs (48 to 118 atoms): 32 to 240 s each on 16 vCPUs (AMD EPYC).", "r²SCAN+rVV10 single point of a slab in our DFT code, 3 runs (48 to 118 atoms): 47 to 349 s each on 16 vCPUs (AMD EPYC)."]}